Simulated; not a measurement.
{"material": "amorphous Si₅₃La₄₇ oxide", "family": "silicate, aluminate and oxynitride glasses", "design": {"Al": 0, "Mg": 0, "Sr": 0, "La": 47, "Y": 0, "Sc": 0, "Ta": 0, "Ti": 0, "nitrogen": 0}, "nominal_atomic_percent": {"Si": 19.17, "La": 17.0, "O": 63.83}, "method": "One small cell of this glass, which a learned potential quenched from the melt. r²SCAN in the DFT code relaxed the atoms without spin, in a cell whose volume the potential had set, and HSE06 was run on the result. A gap lies between a cell's highest filled and lowest empty levels at Γ, so tail and defect states count. The formation energy is from the elements' crystals and O₂ and N₂ molecules, with no correction. The quench is many orders of magnitude faster than any real melt's, and the glass has no hydrogen or pores, so a deposited film may be denser or lighter. This composition may crystallise or unmix when it is really melted.", "check_against_measurements": "None of these values has been checked against measurements.", "atoms_in_the_cell": {"La": 14, "O": 51, "Si": 15}, "shows_crystalline_order": false, "formation_energy_ev_per_atom": -3.365, "r2scan_gap_ev": 4.546, "hse06_gap_ev": 5.758, "relaxation": {"converged": true, "steps": 9, "energy_change_ev": -0.097, "largest_force_left_ev_per_angstrom": 0.017}, "structure_from_the_learned_potential": {"cubic_cell_side_angstrom": 10.592, "positions_angstrom": {"La": [[5.222, 0.389, 8.15], [0.759, 6.831, 6.398], [0.01, 10.265, 4.429], [7.386, 0.863, 2.327], [2.572, 2.878, 6.618], [7.238, 5.875, 7.937], [9.34, 3.226, 5.279], [6.687, 5.377, 1.278], [3.205, 0.179, 2.434], [9.345, 0.21, 8.931], [2.744, 6.149, 2.713], [10.197, 3.061, 1.207], [5.46, 8.127, 5.346], [2.63, 8.432, 10.007]], "O": [[7.251, 3.9, 6.555], [3.339, 4.623, 8.57], [4.994, 6.334, 7.146], [5.272, 9.602, 3.354], [2.924, 7.895, 4.901], [6.672, 9.993, 6.438], [0.281, 3.632, 7.279], [4.96, 2.377, 6.658], [2.838, 5.842, 0.309], [5.526, 7.011, 2.8], [8.498, 6.665, 3.126], [8.166, 10.206, 4.189], [5.151, 1.813, 2.546], [1.213, 9.217, 6.47], [7.705, 2.818, 0.797], [0.85, 4.575, 9.718], [7.486, 9.39, 9.235], [2.88, 0.31, 0.091], [1.43, 1.727, 2.384], [2.531, 7.048, 8.088], [0.377, 9.281, 10.11], [9.312, 8.104, 1.163], [2.721, 3.044, 10.559], [6.574, 4.286, 9.589], [2.433, 10.531, 4.633], [9.716, 5.855, 8.108], [9.191, 0.134, 0.834], [9.654, 5.517, 5.196], [2.894, 1.465, 8.409], [0.663, 9.669, 2.225], [4.596, 4.45, 2.211], [1.183, 4.232, 2.972], [7.076, 1.712, 5.191], [7.238, 1.632, 9.015], [4.912, 8.995, 9.47], [9.152, 5.361, 1.1], [0.605, 6.725, 2.322], [9.085, 3.499, 9.281], [9.135, 0.65, 6.409], [0.592, 1.634, 9.887], [9.831, 8.058, 4.998], [3.958, 9.588, 6.633], [3.253, 2.896, 3.978], [6.306, 9.055, 1.082], [7.462, 6.946, 5.631], [6.581, 6.968, 10.087], [9.147, 2.259, 3.172], [5.679, 3.701, 4.434], [2.689, 5.263, 6.18], [0.939, 2.33, 4.921], [3.692, 8.418, 1.603]], "Si": [[10.279, 4.4, 8.564], [2.652, 9.322, 5.715], [1.649, 2.815, 3.532], [3.488, 5.883, 7.473], [8.804, 6.834, 4.721], [9.659, 6.688, 1.906], [6.177, 2.965, 5.806], [10.236, 9.455, 0.984], [2.488, 4.572, 9.994], [7.543, 3.019, 9.772], [6.387, 8.582, 10.068], [7.75, 0.252, 5.619], [5.232, 8.467, 2.191], [2.215, 1.574, 9.894], [4.702, 3.209, 3.211]]}}, "structure_relaxed_by_dft": {"cubic_cell_side_angstrom": 10.592, "positions_angstrom": {"La": [[5.188, 0.397, 8.158], [0.709, 6.814, 6.435], [10.591, 10.227, 4.377], [7.382, 0.853, 2.349], [2.582, 2.912, 6.599], [7.189, 5.88, 7.923], [9.348, 3.198, 5.314], [6.724, 5.395, 1.293], [3.208, 0.2, 2.409], [9.334, 0.243, 8.94], [2.739, 6.18, 2.718], [10.231, 3.03, 1.221], [5.47, 8.18, 5.322], [2.62, 8.44, 10.009]], "O": [[7.245, 3.887, 6.552], [3.346, 4.648, 8.571], [4.97, 6.381, 7.133], [5.261, 9.623, 3.333], [2.971, 7.88, 4.893], [6.642, 10.043, 6.463], [0.286, 3.574, 7.299], [4.964, 2.366, 6.638], [2.797, 5.861, 0.315], [5.539, 7.044, 2.777], [8.465, 6.667, 3.138], [8.117, 10.152, 4.21], [5.152, 1.84, 2.511], [1.196, 9.171, 6.424], [7.723, 2.849, 0.851], [0.851, 4.587, 9.697], [7.51, 9.357, 9.218], [2.937, 0.329, 0.049], [1.43, 1.73, 2.395], [2.518, 7.08, 8.091], [0.342, 9.27, 10.061], [9.337, 8.098, 1.191], [2.722, 3.061, 10.552], [6.641, 4.305, 9.614], [2.404, 10.485, 4.593], [9.636, 5.758, 8.123], [9.204, 0.13, 0.839], [9.618, 5.501, 5.201], [2.89, 1.497, 8.383], [0.729, 9.655, 2.152], [4.593, 4.479, 2.214], [1.191, 4.233, 2.954], [7.096, 1.718, 5.157], [7.188, 1.618, 9.105], [4.918, 8.967, 9.436], [9.198, 5.361, 1.145], [0.593, 6.769, 2.459], [9.126, 3.375, 9.31], [9.127, 0.643, 6.394], [0.624, 1.607, 9.9], [9.82, 8.032, 5.008], [3.928, 9.613, 6.62], [3.268, 2.911, 3.977], [6.307, 9.093, 1.059], [7.449, 6.963, 5.648], [6.583, 6.968, 10.109], [9.175, 2.191, 3.19], [5.701, 3.704, 4.412], [2.671, 5.287, 6.192], [0.962, 2.352, 4.919], [3.702, 8.447, 1.573]], "Si": [[10.267, 4.341, 8.58], [2.643, 9.297, 5.689], [1.669, 2.828, 3.534], [3.471, 5.918, 7.477], [8.778, 6.819, 4.734], [9.673, 6.691, 1.953], [6.181, 2.955, 5.786], [10.25, 9.447, 0.959], [2.483, 4.583, 9.988], [7.56, 3.008, 9.825], [6.386, 8.579, 10.058], [7.739, 0.254, 5.622], [5.239, 8.496, 2.168], [2.238, 1.589, 9.88], [4.708, 3.226, 3.194]]}}, "run_times": ["a learned potential's quench at 7 K/ps in LAMMPS, 4 melts to a run, 4 runs (398 to 401 atoms): 2,979 to 4,311 s each on 4 vCPUs (AMD EPYC).", "a learned potential's quench of 6 small cells in LAMMPS (80 atoms): 288 s on 4 vCPUs (AMD EPYC).", "r²SCAN relaxation, 6 runs (80 to 83 atoms): 33 to 93 s each on 16 vCPUs (AMD EPYC, Intel Xeon).", "r²SCAN single point, 6 runs (80 to 83 atoms): 6 to 13 s each on 16 vCPUs (AMD EPYC, Intel Xeon).", "HSE06 single point, 6 runs (80 to 83 atoms): 16 to 27 s each on 16 vCPUs (AMD EPYC, Intel Xeon)."]}